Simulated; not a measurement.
{"series": "On LaCl₃(10-10), one La atom takes one PEt₃ after another", "what_changes": "their number", "about": "These values are gathered from the members' own records, and the series may have further members that aren't given here. A pair of members is compared in the methods that have both. The methods disagree on it if two put it in opposite orders, each by more than any stated margin, and it's otherwise too close to tell if one is within that margin. Signs are counted likewise. A percentage is null where the mean size is within the margin. Agreement between methods doesn't show that they're right.", "quantities": [{"quantity": "the energy to take up the last ligand, in eV", "methods_and_checks": ["A model of a step in thermal atomic layer etching. Materials and reagents are varied systematically, so this pair needn't be a known or workable etch. Each value is the energy of its equation's right side less the left, so a large positive one is a very unfavourable step. What isn't in square brackets is a gas. Each gas is the one written molecule, though some would condense or form dimers, as those of Al and Ga do strongly. Plane-wave PAW DFT, with no zero-point terms. Learned potentials proposed the structures, r²SCAN+rVV10 converged them, and any other method is a single point on those. RPBE has no dispersion term, so can put a state that dispersion binds, as it does a large adsorbed molecule, far too high. This sort of step hasn't been checked against measurements on surfaces. With two or more ligands on the atom, one search alone can miss a far lower form. "], "members": [{"member": "1", "note": "[surface] + PEt₃ → [La with 1 PEt₃]. PEt₃ is triethylphosphine.", "r²SCAN+rVV10": -1.34, "HSE06-D3(BJ)": -1.52, "rev-vdW-DF2": -1.23, "RPBE": -0.18, "ωB97M-V": -1.43}, {"member": "2", "note": "[La with 1 PEt₃] + PEt₃ → [La with 2 PEt₃]. PEt₃ is triethylphosphine. By a learned potential, the surface with 2 PEt₃ on its La atom is metastable by about 0.7 eV.", "r²SCAN+rVV10": -0.57, "HSE06-D3(BJ)": -0.71, "rev-vdW-DF2": -0.49, "RPBE": 0.83, "ωB97M-V": -0.69}], "agreement": {"margin": 0.03, "all methods but RPBE": {"on_each_member's_sign": {"agree": 2, "disagree": 0}, "on_each_pair's_order": {"agree": 1, "disagree": 0}}, "all methods": {"on_each_member's_sign": {"agree": 1, "disagree": 1}, "on_each_pair's_order": {"agree": 1, "disagree": 0}}, "HSE06-D3(BJ) against r²SCAN+rVV10": {"on_each_member's_sign": {"agree": 2, "disagree": 0}, "on_each_pair's_order": {"agree": 1, "disagree": 0}, "mean_difference": -0.16, "mean_absolute_difference_as_percent_of_the_mean_size": 16.8, "mean_absolute_difference_in_changes_between_members_as_percent_of_their_mean_size": 5.2}, "rev-vdW-DF2 against r²SCAN+rVV10": {"on_each_member's_sign": {"agree": 2, "disagree": 0}, "on_each_pair's_order": {"agree": 1, "disagree": 0}, "mean_difference": 0.095, "mean_absolute_difference_as_percent_of_the_mean_size": 9.9, "mean_absolute_difference_in_changes_between_members_as_percent_of_their_mean_size": 3.9}, "ωB97M-V against r²SCAN+rVV10": {"on_each_member's_sign": {"agree": 2, "disagree": 0}, "on_each_pair's_order": {"agree": 1, "disagree": 0}, "mean_difference": -0.105, "mean_absolute_difference_as_percent_of_the_mean_size": 11.0, "mean_absolute_difference_in_changes_between_members_as_percent_of_their_mean_size": 3.9}, "RPBE against r²SCAN+rVV10": {"on_each_member's_sign": {"agree": 1, "disagree": 1}, "on_each_pair's_order": {"agree": 1, "disagree": 0}, "mean_difference": 1.28, "mean_absolute_difference_as_percent_of_the_mean_size": 134.0, "mean_absolute_difference_in_changes_between_members_as_percent_of_their_mean_size": 31.2}}}, {"quantity": "the energy for the atom to leave with its ligands, in eV", "methods_and_checks": ["A model of a step in thermal atomic layer etching. Materials and reagents are varied systematically, so this pair needn't be a known or workable etch. Each value is the energy of its equation's right side less the left, so a large positive one is a very unfavourable step. What isn't in square brackets is a gas. Each gas is the one written molecule, though some would condense or form dimers, as those of Al and Ga do strongly. Plane-wave PAW DFT, with no zero-point terms. Learned potentials proposed the structures, r²SCAN+rVV10 converged them, and any other method is a single point on those. RPBE has no dispersion term, so can put a state that dispersion binds, as it does a large adsorbed molecule, far too high. This sort of step hasn't been checked against measurements on surfaces. With two or more ligands on the atom, one search alone can miss a far lower form. "], "members": [{"member": "1", "note": "[La with 1 PEt₃] → [vacancy] + LaCl₃(PEt₃).", "r²SCAN+rVV10": 4.91, "HSE06-D3(BJ)": 5.17, "rev-vdW-DF2": 4.47, "RPBE": 1.54, "ωB97M-V": 5.52}, {"member": "2", "note": "[La with 2 PEt₃] → [vacancy] + LaCl₃(PEt₃)₂. By a learned potential, the surface with 2 PEt₃ on its La atom is metastable by about 0.7 eV.", "r²SCAN+rVV10": 4.48, "HSE06-D3(BJ)": 4.76, "rev-vdW-DF2": 4.03, "RPBE": 0.11, "ωB97M-V": 5.17}], "agreement": {"margin": 0.03, "all methods but RPBE": {"on_each_member's_sign": {"agree": 2, "disagree": 0}, "on_each_pair's_order": {"agree": 1, "disagree": 0}}, "all methods": {"on_each_member's_sign": {"agree": 2, "disagree": 0}, "on_each_pair's_order": {"agree": 1, "disagree": 0}}, "HSE06-D3(BJ) against r²SCAN+rVV10": {"on_each_member's_sign": {"agree": 2, "disagree": 0}, "on_each_pair's_order": {"agree": 1, "disagree": 0}, "mean_difference": 0.27, "mean_absolute_difference_as_percent_of_the_mean_size": 5.8, "mean_absolute_difference_in_changes_between_members_as_percent_of_their_mean_size": 4.7}, "rev-vdW-DF2 against r²SCAN+rVV10": {"on_each_member's_sign": {"agree": 2, "disagree": 0}, "on_each_pair's_order": {"agree": 1, "disagree": 0}, "mean_difference": -0.445, "mean_absolute_difference_as_percent_of_the_mean_size": 9.5, "mean_absolute_difference_in_changes_between_members_as_percent_of_their_mean_size": 2.3}, "ωB97M-V against r²SCAN+rVV10": {"on_each_member's_sign": {"agree": 2, "disagree": 0}, "on_each_pair's_order": {"agree": 1, "disagree": 0}, "mean_difference": 0.65, "mean_absolute_difference_as_percent_of_the_mean_size": 13.8, "mean_absolute_difference_in_changes_between_members_as_percent_of_their_mean_size": 18.6}, "RPBE against r²SCAN+rVV10": {"on_each_member's_sign": {"agree": 2, "disagree": 0}, "on_each_pair's_order": {"agree": 1, "disagree": 0}, "mean_difference": -3.87, "mean_absolute_difference_as_percent_of_the_mean_size": 82.4, "mean_absolute_difference_in_changes_between_members_as_percent_of_their_mean_size": 232.6}}}, {"quantity": "the energy of the whole removal from this site, in eV", "methods_and_checks": ["A model of a step in thermal atomic layer etching. Materials and reagents are varied systematically, so this pair needn't be a known or workable etch. Each value is the energy of its equation's right side less the left, so a large positive one is a very unfavourable step. What isn't in square brackets is a gas. Each gas is the one written molecule, though some would condense or form dimers, as those of Al and Ga do strongly. Plane-wave PAW DFT, with no zero-point terms. Learned potentials proposed the structures, r²SCAN+rVV10 converged them, and any other method is a single point on those. RPBE has no dispersion term, so can put a state that dispersion binds, as it does a large adsorbed molecule, far too high. This sort of step hasn't been checked against measurements on surfaces. With two or more ligands on the atom, one search alone can miss a far lower form. "], "members": [{"member": "1", "note": "[surface] + PEt₃ → [vacancy] + LaCl₃(PEt₃).", "r²SCAN+rVV10": 3.57, "HSE06-D3(BJ)": 3.65, "rev-vdW-DF2": 3.23, "RPBE": 1.36, "ωB97M-V": 4.08}, {"member": "2", "note": "[surface] + 2 PEt₃ → [vacancy] + LaCl₃(PEt₃)₂.", "r²SCAN+rVV10": 2.57, "HSE06-D3(BJ)": 2.53, "rev-vdW-DF2": 2.3, "RPBE": 0.76, "ωB97M-V": 3.04}], "agreement": {"margin": 0.03, "all methods but RPBE": {"on_each_member's_sign": {"agree": 2, "disagree": 0}, "on_each_pair's_order": {"agree": 1, "disagree": 0}}, "all methods": {"on_each_member's_sign": {"agree": 2, "disagree": 0}, "on_each_pair's_order": {"agree": 1, "disagree": 0}}, "HSE06-D3(BJ) against r²SCAN+rVV10": {"on_each_member's_sign": {"agree": 2, "disagree": 0}, "on_each_pair's_order": {"agree": 1, "disagree": 0}, "mean_difference": 0.02, "mean_absolute_difference_as_percent_of_the_mean_size": 2.0, "mean_absolute_difference_in_changes_between_members_as_percent_of_their_mean_size": 12.0}, "rev-vdW-DF2 against r²SCAN+rVV10": {"on_each_member's_sign": {"agree": 2, "disagree": 0}, "on_each_pair's_order": {"agree": 1, "disagree": 0}, "mean_difference": -0.305, "mean_absolute_difference_as_percent_of_the_mean_size": 9.9, "mean_absolute_difference_in_changes_between_members_as_percent_of_their_mean_size": 7.0}, "ωB97M-V against r²SCAN+rVV10": {"on_each_member's_sign": {"agree": 2, "disagree": 0}, "on_each_pair's_order": {"agree": 1, "disagree": 0}, "mean_difference": 0.49, "mean_absolute_difference_as_percent_of_the_mean_size": 16.0, "mean_absolute_difference_in_changes_between_members_as_percent_of_their_mean_size": 4.0}, "RPBE against r²SCAN+rVV10": {"on_each_member's_sign": {"agree": 2, "disagree": 0}, "on_each_pair's_order": {"agree": 1, "disagree": 0}, "mean_difference": -2.01, "mean_absolute_difference_as_percent_of_the_mean_size": 65.5, "mean_absolute_difference_in_changes_between_members_as_percent_of_their_mean_size": 40.0}}}, {"quantity": "the energy of the whole removal from the bulk crystal, in eV", "methods_and_checks": ["A model of a step in thermal atomic layer etching. Materials and reagents are varied systematically, so this pair needn't be a known or workable etch. Each value is the energy of its equation's right side less the left, so a large positive one is a very unfavourable step. What isn't in square brackets is a gas. Each gas is the one written molecule, though some would condense or form dimers, as those of Al and Ga do strongly. Plane-wave PAW DFT, with no zero-point terms. Learned potentials proposed the structures, r²SCAN+rVV10 converged them, and any other method is a single point on those. RPBE has no dispersion term, so can put a state that dispersion binds, as it does a large adsorbed molecule, far too high. This sort of step hasn't been checked against measurements on surfaces. With two or more ligands on the atom, one search alone can miss a far lower form. "], "members": [{"member": "1", "note": "[La's share of the crystal] + PEt₃ → LaCl₃(PEt₃).", "r²SCAN+rVV10": 2.13, "HSE06-D3(BJ)": 2.2, "rev-vdW-DF2": 1.91, "RPBE": 0.65, "ωB97M-V": 2.44}, {"member": "2", "note": "[La's share of the crystal] + 2 PEt₃ → LaCl₃(PEt₃)₂.", "r²SCAN+rVV10": 1.13, "HSE06-D3(BJ)": 1.08, "rev-vdW-DF2": 0.98, "RPBE": 0.05, "ωB97M-V": 1.4}], "agreement": {"margin": 0.03, "all methods but RPBE": {"on_each_member's_sign": {"agree": 2, "disagree": 0}, "on_each_pair's_order": {"agree": 1, "disagree": 0}}, "all methods": {"on_each_member's_sign": {"agree": 2, "disagree": 0}, "on_each_pair's_order": {"agree": 1, "disagree": 0}}, "HSE06-D3(BJ) against r²SCAN+rVV10": {"on_each_member's_sign": {"agree": 2, "disagree": 0}, "on_each_pair's_order": {"agree": 1, "disagree": 0}, "mean_difference": 0.01, "mean_absolute_difference_as_percent_of_the_mean_size": 3.7, "mean_absolute_difference_in_changes_between_members_as_percent_of_their_mean_size": 12.0}, "rev-vdW-DF2 against r²SCAN+rVV10": {"on_each_member's_sign": {"agree": 2, "disagree": 0}, "on_each_pair's_order": {"agree": 1, "disagree": 0}, "mean_difference": -0.185, "mean_absolute_difference_as_percent_of_the_mean_size": 11.3, "mean_absolute_difference_in_changes_between_members_as_percent_of_their_mean_size": 7.0}, "ωB97M-V against r²SCAN+rVV10": {"on_each_member's_sign": {"agree": 2, "disagree": 0}, "on_each_pair's_order": {"agree": 1, "disagree": 0}, "mean_difference": 0.29, "mean_absolute_difference_as_percent_of_the_mean_size": 17.8, "mean_absolute_difference_in_changes_between_members_as_percent_of_their_mean_size": 4.0}, "RPBE against r²SCAN+rVV10": {"on_each_member's_sign": {"agree": 2, "disagree": 0}, "on_each_pair's_order": {"agree": 1, "disagree": 0}, "mean_difference": -1.28, "mean_absolute_difference_as_percent_of_the_mean_size": 78.5, "mean_absolute_difference_in_changes_between_members_as_percent_of_their_mean_size": 40.0}}}]}